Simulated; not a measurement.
{"formula": "La4Si2Sb", "space_group": "I-42d", "property": "orbital make-up of the electronic states", "method": {"name": "r²SCAN, with Löwdin's projections of the states", "program": "our DFT code", "known_error": "In our tests on 61 crystals, our DFT code and VASP agreed within 0.05 eV on a centre and 1 point on a share nine times in ten, but another choice of orbitals often changes a share by 10 to 60% of itself, and typically moves a centre by 0.1 eV, or by 0.3 for an early metal's d and 0.7 for a metal's p."}, "notes": ["Our DFT code projects the states on free atoms' orbitals, made orthogonal by Löwdin's method, and our own script averages over energy, so counts and shares are approximate.", "A shell's centre is the mean energy of the middle 80% of its filled states, over all its element's atoms, and its marks are the means around their 10% and 90% points. Its count includes its share of the bonds, so a formally empty shell has one too.", "Energies are from the Fermi level, and states are counted down to −12 eV, or −17 for La 5d, Si 3p, Sb 5s and Sb 5p. A shell may have gaps between its marks, so its centre is a mean and needn't be a level. Weight in a distant band can pull a mark far out, and the centre too.", "Densities of states are of both spins, and are converged to about 5%, except beside narrow peaks and in dips. Those at the Fermi level are averaged over about 0.1 eV, so beside a steep edge they take in its tail.", "The rest of the states lies in shells that aren't named, such as most elements' outer s, or in no orbital, as between the atoms. Most metals' empty p shells aren't projected on, so their neighbours' counts and shares take in part of that weight.", "The d shell of La is wide enough to take in part of the neighbours' states, so its weight in the filled states and at the Fermi level can be too high.", "The f shell of La is empty in the free atom, so its count is mixed in from other states, and its weight in the filled states and at the Fermi level depends much on the projection.", "These states are calculated without spin–orbit coupling, which would split Sb 5p."], "structure": {"cell": {"a": 9.499, "c": 9.429}, "sites": [["La", "16e", 0.0683, 0.175, 0.316], ["Si", "8d", 0.3728, 0.25, 0.125], ["Sb", "4a", 0, 0, 0]], "relaxed_in": "r²SCAN", "starting_structure": "a guess, made by putting other elements into another crystal's structure, and relaxing or resizing it with learned potentials"}, "values": {"filled_shells": {"La 5d": {"electrons_per_atom": 2.1, "centre_eV": -2.08, "lower_mark_eV": null, "upper_mark_eV": -0.5}, "La 4f": {"electrons_per_atom": 0.1, "centre_eV": -1.47, "lower_mark_eV": -4.0, "upper_mark_eV": -0.5}, "Si 3p": {"electrons_per_atom": 3.0, "centre_eV": -1.55, "lower_mark_eV": -2.7, "upper_mark_eV": -0.9}, "Sb 5s": {"electrons_per_atom": 1.5, "centre_eV": -9.31, "lower_mark_eV": -9.4, "upper_mark_eV": -8.8}, "Sb 5p": {"electrons_per_atom": 3.6, "centre_eV": -2.57, "lower_mark_eV": -3.2, "upper_mark_eV": -1.3}}, "states_at_the_fermi_level_per_eV_per_atom": 0.93, "mean_states_per_eV_per_atom_in_ranges_from_the_fermi_level": {"−1.5 to 0 eV": 0.69, "−0.3 to 0 eV": 0.47, "0 to 0.3 eV": 1.08, "0 to 1.5 eV": 1.05}, "shares_at_the_fermi_level_percent": {"La 5d": 82, "La 4f": 6, "Si 3p": 5, "Sb 5p": 1, "the rest": 5}, "states_at_the_fermi_level_per_eV_per_atom_of_its_element": {"La 5d": 1.33, "La 4f": 0.098, "Si 3p": 0.16, "Sb 5s": 0.01, "Sb 5p": 0.095}}, "ground_state": {"method": "r²SCAN", "program": "our DFT code", "energy_above_hull_meV_per_atom": 9, "magnetic_order": "none"}, "notes_on_the_results": {"notes": ["Part of La 5d lies far down, among the s bands, which pull its lower mark down to −6.0 eV, so that isn't given as a value.", "Within 1.5 eV of the Fermi level the density of states, per eV and atom and averaged over about 0.1 eV, is highest (1.97) at the upper end of that range. Within 1.5 eV of the Fermi level it is lowest (0.014) at −0.45 eV."]}, "run_times": {"this_property": ["Our DFT code, r²SCAN single point with density of states (14 atoms, 6×6×6 k-mesh, 10×10×10 k-mesh for the density of states): 72 s on 16 vCPUs (AMD EPYC)."]}}